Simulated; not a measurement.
{"material": "C2/m Ni₃Sn₄(100) on I-42d CuGaS₂(101)", "family": "metals on semiconductors and insulators", "design": {"substrate": "CuGaS2", "film": "Ni3Sn4", "fit": 1}, "method": "One abrupt interface between two stoichiometric slabs in vacuum, at 0 K, with the film strained to the substrate. Indices are on the axes of each space group's standard setting. Each crystal was relaxed beforehand in r²SCAN+rVV10 in VASP. The learned potential PET-MAD ranked its faces and endings, and with D3 chose the arrangement, and but for magnetic metals and some other magnets set the film's thinning and inner displacements and each slab's far face, which DFT holds as they are. r²SCAN+rVV10 in our DFT code (PAW, 480 eV, dipole correction) relaxed up to 6 Å on each side of the interface, and the same atoms of each slab alone, for up to three pairs of endings. The values are those of the pair with the highest work of separation less the cost of its two cuts, which is the potential's less what the bare slabs gain in DFT. That pair's bare film is then compared, by its shape, with a table, made once beforehand, of the substrates that this library's calculations relaxed for the same cut of its face. Here the most like of them lies clearly above the lowest in a cell that tiles this one, of those with no more paired anions. So the film is also started from that lowest slab, strained to fit, and relaxed and run in the same way as the search's. It ends 0.48 J/m² lower, so the work of separation, the film's bare levels and the dipole are that film's. Band edges are those of the unstrained bulk crystals in HSE06, plus any spin–orbit shift, lined up by the atoms' potentials in each slab's middle, and followed to the interface along any field there. The spin–orbit shifts of CuGaS₂ are from r²SCAN in VASP.", "check_against_measurements": {"summary": "The barriers were compared with published measurements on 249 pairs, whatever face was measured and with a pair's two barriers related by its measured gap, and were 0.45 eV off for electrons and 0.53 for holes (root mean square), with the largest misses on wide gaps. Their differences between two substrates under one metal beat predicting none, though for electrons only narrowly without the gaps of over 5 eV, but those between two metals on one substrate didn't: they were 0.44 eV off against 0.38, though 70% of those measured at 0.2 eV or more had the right sign. The works were compared with those of 62 pairs, mostly from liquid drops on ceramics or glass and then raised by 28% (the median by which the solid metals' calculated surface energies exceed their liquids' measured surface tensions), and were 0.76 J/m² too high on average, most of all on nitrides, SiC and diamond, and their differences were worse than predicting none (1.04 against 0.54 J/m²). The dipole is unchecked. Where two metals' barriers were calculated to differ by 0.65 eV or more, the measured difference was typically a third of that, so a ranking of metals is the calculation's, and may not hold in real contacts. The 25 electron barriers that were calculated at 0.6 eV or less, with 1.5 eV or more for holes, were 0.5 eV too low on average. About a fifth of the library was added after this comparison: most of its magnets, ordered alloys and semimetals, every crystal of over 24 atoms, and those with Pr, Nd or a noble gas. Eleven electron barriers with those metals, seven of them Cr's, were then 0.77 eV off, or 0.43 without Cr on BN, which was 2.2 eV too low. Three more were stopped unfinished.", "properties": {"electron barrier": {"bar": "missed, with an error in a change of substrate of 0.63 eV, against a bar of 0.40 and 1.31 for predicting no change", "least_change_taken_as_resolved": "0.65 eV"}, "hole barrier": {"bar": "missed, with an error in a change of substrate of 0.80 eV, against a bar of 0.40 and 1.71 for predicting no change", "least_change_taken_as_resolved": "0.8 eV"}}, "failed": {"a barrier's change between two metals on one substrate": "an error of 0.44 eV, against a bar of 0.40 and 0.38 for predicting no change", "work of separation": "an error in a change of 1.04 J/m², against a bar of 0.45 and 0.54 for predicting no change"}}, "known_limit": "Against measurements of liquid metals on crystals with a gap, this method's works of separation did worse than predicting no change. They are those of ideal, clean faces, and can be many times the measured ones, above all on diamond, SiC and nitrides. Our DFT code often warns that a k-mesh, which is shifted off Γ, lacks the crystal's symmetry. For 107 bulk crystals with that warning, the HSE06 gaps were within 0.1 eV of VASP's. Its effect on the slabs is untested.", "warnings": ["Nothing tests how far the two crystals would react in time, or whether this interface could be grown. Other faces, endings or oxygen contents can give very different values."], "caution": "Some of these results are doubtful; see the notes after them.", "substrate": {"formula": "CuGaS2", "space_group": "I-42d", "lattice_lengths_A": [5.306, 5.306, 10.462], "face": "(101)", "cells_in_the_ending": 1, "outer_planes_before_relaxing": "Cu, S at 0.6 Å, Cu at 1.2 Å, S at 1.8 Å", "on_the_relaxed_bare_face": "each element's outermost atom lies at a depth of 0.0 Å for S, 0.5 Å for Cu and 2.0 Å for Ga", "hse06_gap_eV": 2.18, "r2scan_rvv10_gap_without_spin_orbit_coupling_eV": 1.28, "spin_orbit_coupling_included": true, "bare_ionisation_energy_eV": 5.91, "bare_electron_affinity_eV": 3.73}, "film": {"formula": "Ni3Sn4", "space_group": "C2/m", "lattice_lengths_A": [12.135, 4.041, 5.201], "face": "(100)", "cells_in_the_ending": 1, "outer_planes_before_relaxing": "Ni, Sn at 0.8 Å, Sn at 2.0 Å, Ni at 2.5 Å", "on_the_relaxed_bare_face": "each element's outermost atom lies at a depth of 0.0 Å for Sn and 0.1 Å for Ni", "note": "The lattice lengths are the unstrained crystal's, and the bare levels the strained film's.", "bare_work_function_eV": 4.49}, "fit": "3 cells of Ni₃Sn₄(100) on 2 of CuGaS₂(101), with [001] along [010], in 62.2 Å² and 122 atoms; the film is strained by +2.0% and −3.2% in the plane and +0.7% along its normal", "values": {"electron_barrier_eV": 1.02, "hole_barrier_eV": 1.17, "work_of_separation_J_per_m2": 1.01, "shortest_distance_across_A": 2.09, "interface_dipole_eV": -0.26}, "standard_errors": {"electron_barrier_eV": 0.03, "hole_barrier_eV": 0.03, "shortest_distance_across_A": 0.02, "interface_dipole_eV": 0.13}, "definitions": {"electron_barrier_eV": "The substrate's conduction edge less the Fermi level.", "hole_barrier_eV": "The Fermi level less the substrate's valence edge.", "work_of_separation_J_per_m2": "The energy to part the interface into two relaxed slabs, with the film still strained.", "shortest_distance_across_A": "The shortest distance between an atom of the substrate and one of the film.", "interface_dipole_eV": "How far joining raises the film's levels against the substrate's, from where a common vacuum level puts them.", "standard_errors": "Rough allowances for tied endings or joined cells, a field in a slab, charge in r²SCAN's bands or a semimetal's gap on the k-mesh. They aren't statistical, and leave out the method's own error."}, "search": ["the learned potential PET-MAD, with D3's dispersion, relaxed 120 placings of 6 pairs of endings, and has a work of separation of 1.61 J/m² for this one, against its own bare slabs", "CuGaS₂ ends, before relaxing and in one cell of its face, in Cu, S at 0.6 Å, Cu at 1.2 Å, S at 1.8 Å", "Ni₃Sn₄ ends, before relaxing and in one cell of its face, in Ni, Sn at 0.8 Å, Sn at 2.0 Å, Ni at 2.5 Å"], "other_endings": ["with CuGaS₂ ending in S, Ga at 0.6 Å, S at 1.2 Å, Ga at 1.8 Å, the search's own cells rank 0.00 J/m² behind in the same DFT, and that pair was taken no further", "with Ni₃Sn₄ ending in Sn, Ni at 0.5 Å, Ni at 1.3 Å, Sn at 1.8 Å, the search's own cells rank 0.36 J/m² behind in the same DFT, and that pair was taken no further", "another pair of endings ties with the first, in this ranking or in the potential's alone, so its values could have come first"], "bonding": "shortest distance across 2.09 Å (Ni–S, the film's atom first); contacts within 1.17 times their covalent radii and 0.7 Å of both atoms' shortest: Ni–S 4.8 per nm² at 2.09–2.25 Å, Ni–Cu 9.6 per nm² at 2.46–2.77 Å, Sn–Cu 11.2 per nm² at 2.64–2.87 Å", "structure": {"cell_A": [[5.306, 0.0, 0.0], [0.0, 11.731, 0.0], [0.0, 0.0, 48.0]], "symbols": "S Ga S Ga S Cu S Cu S Ga S Ga S Cu S Cu S Ga S Ga S Cu S Cu S Ga S Ga S Cu S Cu S Ga S Ga S Cu S Cu S Ga S Ga S Cu S Cu S Ga S Ga S Cu S Cu S Ga S Ga S Cu S Cu S Ga S Ga S Cu S Cu S Ga S Ga S Cu S Cu Sn Sn Ni Ni Sn Sn Ni Sn Sn Ni Ni Sn Sn Ni Sn Sn Ni Ni Sn Sn Ni Sn Sn Ni Ni Sn Sn Ni Sn Sn Ni Ni Sn Sn Ni Sn Sn Ni Ni Sn Sn Ni", "substrate_atoms": 80, "positions_from_the_learned_potential_A": [[3.98, 5.03, 6.77], [2.27, 0.77, 7.89], [1.27, 2.74, 7.76], [2.64, 4.39, 8.45], [4.05, 0.37, 9.18], [0.1, 2.17, 9.64], [3.97, 3.87, 10.28], [5.27, 5.65, 10.86], [1.33, 1.57, 11.47], [2.65, 3.33, 12.06], [1.32, 5.1, 12.65], [0.0, 1.0, 13.24], [3.98, 2.77, 13.84], [0.0, 4.53, 14.43], [1.33, 0.43, 15.02], [2.65, 2.2, 15.61], [1.33, 3.96, 16.2], [2.65, 5.73, 16.79], [3.98, 1.63, 17.38], [0.0, 3.4, 17.98], [3.98, 5.17, 18.57], [2.65, 1.07, 19.16], [1.33, 2.83, 19.75], [2.65, 4.6, 20.34], [3.98, 0.5, 20.93], [0.0, 2.27, 21.53], [3.98, 4.03, 22.12], [0.0, 5.8, 22.71], [1.33, 1.7, 23.3], [2.65, 3.47, 23.89], [1.33, 5.24, 24.46], [0.05, 1.09, 25.11], [4.01, 2.9, 25.56], [5.29, 4.67, 26.22], [1.36, 0.51, 26.9], [2.69, 2.32, 27.34], [1.4, 4.15, 27.95], [0.31, 11.63, 28.95], [4.35, 1.84, 28.77], [4.97, 3.97, 29.45], [1.33, 10.9, 6.77], [4.92, 6.64, 7.89], [3.92, 8.6, 7.76], [5.3, 10.26, 8.45], [1.4, 6.24, 9.18], [2.75, 8.04, 9.64], [1.31, 9.74, 10.28], [2.62, 11.51, 10.86], [3.98, 7.43, 11.47], [0.0, 9.2, 12.06], [3.98, 10.96, 12.65], [2.65, 6.86, 13.24], [1.33, 8.63, 13.84], [2.65, 10.4, 14.43], [3.98, 6.3, 15.02], [0.0, 8.06, 15.61], [3.98, 9.83, 16.2], [0.0, 11.6, 16.79], [1.32, 7.5, 17.38], [2.65, 9.26, 17.98], [1.33, 11.03, 18.57], [0.0, 6.93, 19.16], [3.98, 8.7, 19.75], [0.0, 10.46, 20.34], [1.33, 6.36, 20.93], [2.65, 8.13, 21.53], [1.32, 9.9, 22.12], [2.65, 11.66, 22.71], [3.98, 7.57, 23.3], [0.0, 9.33, 23.89], [3.99, 11.09, 24.5], [2.66, 7.0, 25.07], [1.34, 8.76, 25.68], [2.7, 10.51, 26.31], [3.94, 6.41, 26.87], [0.02, 8.14, 27.44], [4.06, 9.94, 28.1], [2.79, 5.75, 28.79], [1.0, 7.36, 29.34], [1.38, 9.62, 29.95], [3.54, 4.32, 41.23], [0.51, 2.37, 40.31], [3.09, 2.36, 39.48], [4.66, 4.32, 38.78], [1.93, 4.32, 38.3], [4.35, 2.36, 37.13], [0.46, 4.32, 36.25], [1.91, 6.28, 35.44], [4.27, 4.3, 34.27], [1.61, 4.32, 33.74], [3.18, 6.26, 33.02], [0.49, 2.45, 32.29], [2.99, 4.47, 31.17], [3.85, 2.17, 30.77], [3.54, 8.23, 41.23], [0.51, 6.28, 40.31], [3.09, 6.27, 39.48], [4.66, 8.23, 38.78], [1.93, 8.23, 38.3], [4.35, 6.28, 37.13], [0.46, 8.23, 36.25], [1.91, 10.2, 35.37], [4.26, 8.25, 34.29], [1.61, 8.23, 33.65], [3.09, 10.21, 32.89], [0.53, 6.23, 32.45], [3.09, 8.12, 31.3], [4.59, 6.31, 30.36], [3.54, 0.41, 41.23], [0.51, 10.19, 40.31], [3.09, 10.18, 39.48], [4.66, 0.41, 38.78], [1.93, 0.41, 38.3], [4.35, 10.19, 37.13], [0.46, 0.41, 36.25], [1.9, 2.33, 35.4], [4.26, 0.44, 34.17], [1.53, 0.39, 33.58], [3.08, 2.4, 33.01], [0.34, 10.13, 32.36], [2.32, 0.22, 30.93], [4.1, 10.17, 30.31]], "relaxed_positions_A": [[3.98, 5.03, 6.77], [2.27, 0.77, 7.89], [1.27, 2.74, 7.76], [2.64, 4.39, 8.45], [4.05, 0.37, 9.18], [0.1, 2.17, 9.64], [3.97, 3.87, 10.28], [5.27, 5.65, 10.86], [1.33, 1.57, 11.47], [2.65, 3.33, 12.06], [1.32, 5.1, 12.65], [0.0, 1.0, 13.24], [3.98, 2.77, 13.84], [0.0, 4.53, 14.43], [1.33, 0.43, 15.02], [2.65, 2.2, 15.61], [1.33, 3.96, 16.2], [2.65, 5.73, 16.79], [3.98, 1.63, 17.38], [0.0, 3.4, 17.98], [3.98, 5.17, 18.57], [2.65, 1.07, 19.16], [1.33, 2.83, 19.75], [2.65, 4.6, 20.34], [3.98, 0.5, 20.93], [0.0, 2.27, 21.53], [3.98, 4.03, 22.12], [0.0, 5.8, 22.71], [1.33, 1.7, 23.3], [2.65, 3.47, 23.89], [1.33, 5.23, 24.47], [0.04, 1.1, 25.11], [4.0, 2.89, 25.57], [5.3, 4.64, 26.24], [1.36, 0.51, 26.89], [2.71, 2.3, 27.38], [1.41, 4.13, 27.97], [0.29, 11.61, 28.9], [4.39, 1.84, 28.79], [5.34, 3.86, 29.8], [1.33, 10.9, 6.77], [4.92, 6.64, 7.89], [3.92, 8.6, 7.76], [5.3, 10.26, 8.45], [1.4, 6.24, 9.18], [2.75, 8.04, 9.64], [1.31, 9.74, 10.28], [2.62, 11.51, 10.86], [3.98, 7.43, 11.47], [0.0, 9.2, 12.06], [3.98, 10.96, 12.65], [2.65, 6.86, 13.24], [1.33, 8.63, 13.84], [2.65, 10.4, 14.43], [3.98, 6.3, 15.02], [0.0, 8.06, 15.61], [3.98, 9.83, 16.2], [0.0, 11.6, 16.79], [1.32, 7.5, 17.38], [2.65, 9.26, 17.98], [1.33, 11.03, 18.57], [0.0, 6.93, 19.16], [3.98, 8.7, 19.75], [0.0, 10.46, 20.34], [1.33, 6.36, 20.93], [2.65, 8.13, 21.53], [1.32, 9.9, 22.12], [2.65, 11.66, 22.71], [3.98, 7.57, 23.3], [0.0, 9.33, 23.89], [3.99, 11.08, 24.5], [2.67, 6.97, 25.08], [1.35, 8.75, 25.66], [2.69, 10.51, 26.3], [3.95, 6.4, 26.87], [0.02, 8.15, 27.43], [4.04, 9.93, 28.08], [2.71, 5.87, 28.73], [0.96, 7.38, 29.34], [1.35, 9.65, 29.99], [3.53, 4.35, 41.24], [0.5, 2.39, 40.32], [3.08, 2.39, 39.48], [4.65, 4.35, 38.79], [1.92, 4.35, 38.31], [4.34, 2.39, 37.13], [0.45, 4.35, 36.26], [1.91, 6.31, 35.44], [4.26, 4.33, 34.28], [1.6, 4.35, 33.79], [3.14, 6.27, 32.98], [0.49, 2.5, 32.27], [2.93, 4.46, 31.11], [3.84, 2.17, 30.78], [3.53, 8.26, 41.24], [0.5, 6.3, 40.32], [3.08, 6.3, 39.48], [4.65, 8.26, 38.79], [1.92, 8.26, 38.31], [4.34, 6.3, 37.13], [0.45, 8.26, 36.26], [1.91, 10.24, 35.37], [4.22, 8.25, 34.29], [1.57, 8.26, 33.69], [3.05, 10.21, 32.85], [0.51, 6.24, 32.47], [3.12, 8.13, 31.26], [4.58, 6.29, 30.36], [3.53, 0.44, 41.24], [0.5, 10.21, 40.32], [3.08, 10.21, 39.48], [4.65, 0.44, 38.79], [1.92, 0.44, 38.31], [4.34, 10.21, 37.13], [0.45, 0.44, 36.26], [1.89, 2.35, 35.41], [4.23, 0.46, 34.14], [1.5, 0.42, 33.59], [3.05, 2.45, 33.02], [0.3, 10.14, 32.35], [2.26, 0.26, 30.95], [4.04, 10.22, 30.29]], "largest_force_eV_per_A": 0.031}, "notes_on_the_results": {"warnings": ["The joined cell has rearranged, moving an atom of Cu in CuGaS₂ by 1.3 Å, and another search could end elsewhere.", "The crystals have begun to react or mix, and the values include that. These atoms have lost at least half of their shortest bonds to their own crystal, and are bonded to the other: 1 Cu of CuGaS₂ (from S to Sn).", "Alone, the slab of Ni₃Sn₄ has rearranged, moving an atom of Ni by 2.6 Å. Its bare levels are that slab's, and the work is measured against it.", "The joined cell is the search's own, and wasn't started again from the lower bare film, so it may not be the lowest. A lower one would have a higher work, and could have another line-up and dipole.", "The comparison with measurements had each search's own bare slabs and joined cell, so it doesn't test a work that is found this way."]}, "run_times": ["structure search with the learned potential PET-MAD and D3 (122 atoms): 656 s on 16 vCPUs (AMD EPYC).", "r²SCAN+rVV10 potentials and edges of a bulk crystal in our DFT code (8 atoms): 7 s on 16 vCPUs (AMD EPYC).", "HSE06 band edges of a bulk crystal in our DFT code (8 atoms): 11 s on 16 vCPUs (AMD EPYC).", "r²SCAN+rVV10 relaxation of a slab in our DFT code, 7 runs (42 to 122 atoms): 63 to 719 s each on 16 vCPUs (AMD EPYC, Intel Xeon).", "r²SCAN+rVV10 single point of a slab in our DFT code, 3 runs (122 atoms): 152 to 404 s each on 60 vCPUs (Intel Xeon).", "r²SCAN+rVV10 single point of a slab in our DFT code, 4 runs (42 to 80 atoms): 56 to 335 s each on 16 vCPUs (AMD EPYC, Intel Xeon).", "r²SCAN+rVV10 relaxation of the film that starts from the table's slab in our DFT code (42 atoms): 98 s on 16 vCPUs (Intel Xeon).", "r²SCAN+rVV10 single point of the film that starts from the table's slab in our DFT code (42 atoms): 63 s on 16 vCPUs (Intel Xeon).", "HSE06 band edges of CuGaS₂, at listed points and over the zone, in our DFT code (8 atoms): 17 s on 16 vCPUs (Intel Xeon)."]}